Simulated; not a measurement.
{"material": "P4₂/mmc PtS(101) on P2₁ HfZrO₄(001) [ferroelectric hafnia (100)]", "family": "junctions of semiconductors and insulators", "design": {"substrate": "HfZrO4 P2_1", "film": "PtS", "fit": 1}, "method": "One abrupt interface between two stoichiometric slabs in vacuum, at 0 K, with the film strained to the substrate. Indices are on the axes of each space group's standard setting. Each crystal was relaxed beforehand in r²SCAN+rVV10 in VASP. The learned potential PET-MAD ranked its faces and endings, and with D3 chose the arrangement, and but for magnetic metals and some other magnets set the film's thinning and inner displacements and each slab's far face, which DFT holds as they are. r²SCAN+rVV10 in our DFT code (PAW, 480 eV, dipole correction) relaxed up to 6 Å on each side of the interface, and the same atoms of each slab alone, for up to three pairs of endings. The values are those of the pair with the highest work of separation less the cost of its two cuts, which is the potential's less what the bare slabs gain in DFT. Band edges are those of the unstrained bulk crystals in HSE06, plus any spin–orbit shift from r²SCAN in VASP, lined up by the atoms' potentials in each slab's middle, and followed to the interface along any field there.", "check_against_measurements": {"summary": "The valence offsets were compared with published measurements on 103 pairs, whatever face was measured, and the conduction offsets on 40, many of them derived from measured gaps. They were 0.91 and 0.93 eV off (root mean square). Half of the valence offsets were within 0.38 eV, but 19 missed by over 1 eV, and the worst by 3.9 eV. Sorted afterwards, those with a face that is said to be made neutral by a partly filled plane, or with a warning of a field, did no better than predicting no change, and those with a gap of over 6 eV were about 1.2 eV off. The work and the dipole are unchecked. About a fifth of the library was added after this comparison: most of its magnets, ordered alloys and semimetals, every crystal of over 24 atoms, and those with Pr, Nd or a noble gas.", "properties": {"valence offset": {"bar": "missed, with a mean error in a change of 0.92 eV, against a bar of 0.35 and 1.76 for predicting no change", "least_change_taken_as_resolved": "0.95 eV"}, "conduction offset": {"bar": "missed, with a mean error in a change of 0.70 eV, against a bar of 0.35 and 1.42 for predicting no change", "least_change_taken_as_resolved": "0.95 eV"}}}, "warnings": ["Under this face, HfZrO₄'s ordered cell has planes with unlike shares of Hf and Zr, where a random alloy's are alike. So its bare levels and the values belong to this ordering and ending, and needn't be the alloy's.", "HfZrO₄ is a small ordered cell, which stands for a crystal whose mixed atoms are usually disordered. Its gap and band edges may differ from a random one's by a few tenths of an eV.", "Nothing tests how far the two crystals would react in time, or whether this interface could be grown. Other faces, endings or oxygen contents can give very different values."], "caution": "Some of these results are doubtful; see the notes after them.", "substrate": {"formula": "HfZrO4", "space_group": "P2_1", "lattice_lengths_A": [5.039, 5.06, 5.247], "face": "(001)", "cells_in_the_ending": 1, "outer_planes_before_relaxing": "O, O at 0.5 Å, Hf at 1.0 Å, Hf at 1.4 Å (the cut goes through a plane of O₂, and leaves it partly filled, with O)", "on_the_relaxed_bare_face": "each element's outermost atom lies at a depth of 0.0 Å for O, 0.9 Å for Hf and 3.5 Å for Zr", "hse06_gap_eV": 5.72, "r2scan_rvv10_gap_without_spin_orbit_coupling_eV": 4.6, "spin_orbit_coupling_included": true, "bare_ionisation_energy_eV": 8.74, "bare_electron_affinity_eV": 3.02}, "film": {"formula": "PtS", "space_group": "P4_2/mmc", "lattice_lengths_A": [3.476, 3.476, 6.121], "face": "(101)", "cells_in_the_ending": 1, "outer_planes_before_relaxing": "S, Pt₂ at 0.8 Å, S at 1.5 Å", "on_the_relaxed_bare_face": "each element's outermost atom lies at a depth of 0.0 Å for S and 0.7 Å for Pt", "note": "The lattice lengths are the unstrained crystal's, and the bare levels the strained film's.", "hse06_gap_eV": 1.57, "r2scan_rvv10_gap_without_spin_orbit_coupling_eV": 0.8, "spin_orbit_coupling_included": true, "bare_ionisation_energy_eV": 6.02, "bare_electron_affinity_eV": 4.45}, "fit": "2 cells of PtS(101) on 2 of HfZrO₄(001), with [010] along [110], in 51.0 Å² and 160 atoms; the film is strained by +2.8% and +1.4% in the plane and −2.1% along its normal", "values": {"valence_offset_eV": 3.15, "conduction_offset_eV": -1.0, "work_of_separation_J_per_m2": 0.98, "shortest_distance_across_A": 2.14, "interface_dipole_eV": 0.43, "alignment": "straddling (type I), with the lower conduction edge in PtS and the higher valence edge in PtS"}, "standard_errors": {"work_of_separation_J_per_m2": 0.03, "valence_offset_eV": 0.09, "conduction_offset_eV": 0.09, "interface_dipole_eV": 0.03, "shortest_distance_across_A": 0.01}, "definitions": {"valence_offset_eV": "The film's valence edge less the substrate's.", "conduction_offset_eV": "The film's conduction edge less the substrate's.", "work_of_separation_J_per_m2": "The energy to part the interface into two relaxed slabs, with the film still strained.", "shortest_distance_across_A": "The shortest distance between an atom of the substrate and one of the film.", "interface_dipole_eV": "How far joining raises the film's levels against the substrate's, from where a common vacuum level puts them.", "standard_errors": "Rough allowances for tied endings, a field in a slab, charge in r²SCAN's bands or a semimetal's gap on the k-mesh. They aren't statistical, and leave out the method's own error."}, "search": ["the learned potential PET-MAD, with D3's dispersion, relaxed 64 placings of 2 pairs of endings, and has a work of separation of 1.16 J/m² for this one", "HfZrO₄ ends, before relaxing and in one cell of its face, in O, O at 0.5 Å, Hf at 1.0 Å, Hf at 1.4 Å (the cut goes through a plane of O₂, and leaves it partly filled, with O)", "PtS ends, before relaxing and in one cell of its face, in S, Pt₂ at 0.8 Å, S at 1.5 Å", "HfZrO₄'s indices are on its ordered cell's axes, and its (001) is the (100) face of its parent ferroelectric hafnia"], "other_endings": ["in the same DFT with HfZrO₄ ending in O, O at 0.5 Å, Zr at 1.1 Å, Zr at 1.4 Å (the cut goes through a plane of O₂, and leaves it partly filled, with O), which ranks 0.06 J/m² behind: valence offset +2.98 eV, conduction offset −1.17 eV, dipole +0.49 eV and work of separation 0.92 J/m², with a bare ionisation energy of 8.52 eV for HfZrO₄ and Pt–O nearest across (its joined cell's furthest atom, of O, moved 0.67 Å)", "another pair of endings ties with the first, in this ranking or in the potential's alone, so its values could have come first"], "bonding": "shortest distance across 2.14 Å (Pt–O, the film's atom first); contacts within 1.17 times their covalent radii and 0.7 Å of both atoms' shortest: Pt–O 3.9 per nm² at 2.14–2.23 Å, S–Hf 3.9 per nm² at 2.57–2.69 Å", "structure": {"cell_A": [[5.039, 5.06, 0.0], [-5.039, 5.06, 0.0], [0.0, 0.0, 57.6]], "symbols": "O O Zr Zr O O O O Hf Hf O O O O Zr Zr O O O O Hf Hf O O O O Zr Zr O O O O Hf Hf O O O O Zr Zr O O O O Hf Hf O O O O Zr Zr O O O O Hf Hf O O O O Zr Zr O O O O Hf Hf O O O O Zr Zr O O O O Hf Hf O O O O Zr Zr O O O O Hf Hf O O S Pt Pt S S Pt Pt S S Pt Pt S S Pt Pt S S Pt Pt S S Pt Pt S S Pt Pt S S Pt Pt S S Pt Pt S S Pt Pt S S Pt Pt S S Pt Pt S S Pt Pt S S Pt Pt S S Pt Pt S S Pt Pt S", "substrate_atoms": 96, "positions_from_the_learned_potential_A": [[-0.03, 1.25, 6.78], [2.55, 3.94, 6.95], [-1.22, 7.59, 7.73], [1.22, 5.11, 7.88], [-2.75, 6.67, 8.59], [-0.08, 8.85, 8.86], [-0.12, 6.33, 9.38], [2.31, 4.19, 9.7], [1.2, 2.53, 10.31], [3.86, 5.08, 10.63], [-2.21, 6.81, 11.21], [0.19, 3.79, 11.61], [0.18, 1.27, 11.93], [2.89, 4.36, 12.42], [-1.18, 7.57, 12.95], [1.18, 5.04, 13.28], [-2.9, 6.89, 13.81], [-0.2, 8.84, 14.35], [-0.21, 6.31, 14.52], [2.17, 4.34, 15.05], [1.16, 2.52, 15.57], [3.87, 5.05, 15.9], [-2.18, 6.87, 16.43], [0.2, 3.78, 16.95], [0.19, 1.25, 17.12], [2.9, 4.36, 17.66], [-1.18, 7.57, 18.2], [1.18, 5.04, 18.53], [-2.9, 6.89, 19.06], [-0.2, 8.84, 19.6], [-0.21, 6.31, 19.77], [2.17, 4.34, 20.29], [1.16, 2.52, 20.82], [3.87, 5.05, 21.15], [-2.18, 6.87, 21.67], [0.2, 3.79, 22.17], [0.21, 1.24, 22.44], [2.85, 4.33, 22.9], [-1.24, 7.63, 23.45], [1.16, 5.06, 23.81], [-2.69, 6.63, 24.41], [-0.07, 8.73, 24.79], [-0.03, 6.22, 25.53], [2.29, 4.05, 25.44], [1.26, 2.45, 26.09], [3.77, 5.08, 26.21], [-2.6, 6.49, 27.32], [0.01, 3.42, 27.22], [-0.03, 6.31, 6.78], [-2.49, 3.94, 6.95], [-1.22, 2.53, 7.73], [-3.82, 5.11, 7.88], [2.29, 6.67, 8.59], [-0.08, 3.79, 8.86], [-0.12, 1.27, 9.38], [-2.73, 4.19, 9.7], [1.2, 7.59, 10.31], [-1.18, 5.08, 10.63], [2.83, 6.81, 11.21], [0.19, 8.85, 11.61], [0.18, 6.33, 11.93], [-2.15, 4.36, 12.42], [-1.18, 2.51, 12.95], [-3.86, 5.04, 13.28], [2.14, 6.89, 13.81], [-0.2, 3.78, 14.35], [-0.21, 1.25, 14.52], [-2.87, 4.34, 15.05], [1.16, 7.58, 15.57], [-1.17, 5.05, 15.9], [2.86, 6.87, 16.43], [0.2, 8.84, 16.95], [0.19, 6.31, 17.12], [-2.14, 4.36, 17.66], [-1.18, 2.51, 18.2], [-3.86, 5.04, 18.53], [2.14, 6.89, 19.06], [-0.2, 3.78, 19.6], [-0.21, 1.25, 19.77], [-2.87, 4.34, 20.29], [1.16, 7.58, 20.82], [-1.17, 5.05, 21.15], [2.86, 6.87, 21.67], [0.18, 8.84, 22.17], [0.15, 6.33, 22.5], [-2.19, 4.26, 22.89], [-1.18, 2.5, 23.45], [-3.83, 4.96, 23.77], [2.26, 6.74, 24.42], [-0.17, 3.79, 24.73], [-0.08, 1.2, 25.09], [-2.78, 4.16, 25.66], [1.2, 7.64, 26.34], [-1.15, 4.87, 26.51], [2.7, 6.47, 27.01], [-0.21, 9.02, 27.42], [-0.53, 9.32, 50.82], [-0.21, 1.4, 50.12], [0.98, 7.8, 50.1], [2.59, 6.18, 49.55], [0.73, 8.05, 47.89], [-4.0, 5.21, 47.24], [2.29, 6.47, 47.26], [3.86, 4.9, 46.56], [1.99, 6.79, 44.99], [-2.74, 3.94, 44.3], [3.55, 5.2, 44.29], [0.08, 8.69, 43.6], [3.22, 5.55, 42.03], [-1.51, 2.71, 41.33], [-0.26, 9.03, 41.33], [1.31, 7.45, 40.64], [-0.59, 9.38, 39.07], [-0.29, 1.47, 38.37], [0.97, 7.8, 38.37], [2.54, 6.22, 37.68], [0.64, 8.14, 36.11], [-4.1, 5.3, 35.41], [2.2, 6.56, 35.41], [3.77, 4.99, 34.72], [1.89, 6.88, 33.14], [-2.85, 4.04, 32.45], [3.47, 5.29, 32.46], [-0.02, 8.78, 31.77], [3.22, 5.56, 30.18], [-1.54, 2.73, 29.68], [-0.24, 9.01, 29.53], [1.29, 7.46, 29.01], [-3.05, 6.79, 50.82], [2.31, 3.93, 50.12], [-1.54, 5.27, 50.1], [0.07, 3.65, 49.55], [-1.79, 5.52, 47.89], [-1.48, 7.74, 47.24], [-0.22, 3.94, 47.26], [1.34, 2.37, 46.56], [-0.53, 4.26, 44.99], [-0.22, 6.47, 44.3], [1.03, 2.67, 44.29], [-2.44, 6.16, 43.6], [0.7, 3.02, 42.03], [1.01, 5.24, 41.33], [-2.78, 6.5, 41.33], [-1.21, 4.92, 40.64], [-3.11, 6.85, 39.07], [2.23, 4.0, 38.37], [-1.55, 5.27, 38.37], [0.02, 3.69, 37.68], [-1.88, 5.61, 36.11], [-1.58, 7.83, 35.41], [-0.32, 4.03, 35.41], [1.25, 2.46, 34.72], [-0.63, 4.35, 33.14], [-0.33, 6.56, 32.45], [0.96, 2.76, 32.45], [-2.54, 6.25, 31.74], [0.7, 3.02, 30.18], [0.99, 5.26, 29.66], [-2.74, 6.51, 29.49], [-1.21, 4.94, 29.07]], "relaxed_positions_A": [[-0.03, 1.25, 6.78], [2.55, 3.94, 6.95], [-1.22, 7.59, 7.73], [1.22, 5.11, 7.88], [-2.75, 6.67, 8.59], [-0.08, 8.85, 8.86], [-0.12, 6.33, 9.38], [2.31, 4.19, 9.7], [1.2, 2.53, 10.31], [3.86, 5.08, 10.63], [-2.21, 6.81, 11.21], [0.19, 3.79, 11.61], [0.18, 1.27, 11.93], [2.89, 4.36, 12.42], [-1.18, 7.57, 12.95], [1.18, 5.04, 13.28], [-2.9, 6.89, 13.81], [-0.2, 8.84, 14.35], [-0.21, 6.31, 14.52], [2.17, 4.34, 15.05], [1.16, 2.52, 15.57], [3.87, 5.05, 15.9], [-2.18, 6.87, 16.43], [0.2, 3.78, 16.95], [0.19, 1.25, 17.12], [2.9, 4.36, 17.66], [-1.18, 7.57, 18.2], [1.18, 5.04, 18.53], [-2.9, 6.89, 19.06], [-0.2, 8.84, 19.6], [-0.21, 6.31, 19.77], [2.17, 4.34, 20.29], [1.16, 2.52, 20.82], [3.87, 5.05, 21.15], [-2.18, 6.87, 21.67], [0.21, 3.8, 22.15], [0.21, 1.24, 22.43], [2.86, 4.33, 22.89], [-1.23, 7.64, 23.46], [1.17, 5.08, 23.81], [-2.69, 6.64, 24.4], [-0.07, 8.76, 24.78], [-0.03, 6.24, 25.53], [2.3, 4.06, 25.43], [1.26, 2.48, 26.1], [3.78, 5.09, 26.22], [-2.59, 6.52, 27.3], [0.02, 3.47, 27.2], [-0.03, 6.31, 6.78], [-2.49, 3.94, 6.95], [-1.22, 2.53, 7.73], [-3.82, 5.11, 7.88], [2.29, 6.67, 8.59], [-0.08, 3.79, 8.86], [-0.12, 1.27, 9.38], [-2.73, 4.19, 9.7], [1.2, 7.59, 10.31], [-1.18, 5.08, 10.63], [2.83, 6.81, 11.21], [0.19, 8.85, 11.61], [0.18, 6.33, 11.93], [-2.15, 4.36, 12.42], [-1.18, 2.51, 12.95], [-3.86, 5.04, 13.28], [2.14, 6.89, 13.81], [-0.2, 3.78, 14.35], [-0.21, 1.25, 14.52], [-2.87, 4.34, 15.05], [1.16, 7.58, 15.57], [-1.17, 5.05, 15.9], [2.86, 6.87, 16.43], [0.2, 8.84, 16.95], [0.19, 6.31, 17.12], [-2.14, 4.36, 17.66], [-1.18, 2.51, 18.2], [-3.86, 5.04, 18.53], [2.14, 6.89, 19.06], [-0.2, 3.78, 19.6], [-0.21, 1.25, 19.77], [-2.87, 4.34, 20.29], [1.16, 7.58, 20.82], [-1.17, 5.05, 21.15], [2.86, 6.87, 21.67], [0.19, 8.85, 22.16], [0.14, 6.33, 22.49], [-2.18, 4.27, 22.88], [-1.17, 2.51, 23.46], [-3.82, 4.98, 23.78], [2.25, 6.77, 24.38], [-0.17, 3.82, 24.7], [-0.08, 1.22, 25.09], [-2.78, 4.17, 25.67], [1.21, 7.65, 26.36], [-1.16, 4.92, 26.53], [2.72, 6.5, 26.95], [-0.2, 9.03, 27.42], [-0.53, 9.31, 50.87], [-0.2, 1.39, 50.16], [0.98, 7.79, 50.14], [2.59, 6.17, 49.59], [0.73, 8.04, 47.93], [-4.0, 5.2, 47.28], [2.3, 6.46, 47.31], [3.86, 4.89, 46.61], [1.99, 6.77, 45.04], [-2.74, 3.93, 44.34], [3.55, 5.19, 44.34], [0.08, 8.68, 43.65], [3.22, 5.54, 42.07], [-1.51, 2.7, 41.38], [-0.26, 9.02, 41.38], [1.31, 7.44, 40.68], [-0.59, 9.37, 39.11], [-0.28, 1.46, 38.42], [0.97, 7.79, 38.42], [2.54, 6.21, 37.72], [0.64, 8.13, 36.15], [-4.09, 5.29, 35.46], [2.2, 6.55, 35.46], [3.77, 4.98, 34.76], [1.91, 6.85, 33.18], [-2.83, 4.01, 32.46], [3.49, 5.26, 32.49], [-0.01, 8.76, 31.78], [3.23, 5.54, 30.22], [-1.55, 2.73, 29.74], [-0.23, 9.0, 29.56], [1.3, 7.46, 29.04], [-3.05, 6.78, 50.87], [2.32, 3.92, 50.16], [-1.54, 5.26, 50.14], [0.07, 3.64, 49.59], [-1.79, 5.51, 47.93], [-1.48, 7.73, 47.28], [-0.22, 3.93, 47.31], [1.34, 2.36, 46.61], [-0.53, 4.24, 45.04], [-0.22, 6.46, 44.34], [1.03, 2.66, 44.34], [-2.44, 6.15, 43.65], [0.7, 3.01, 42.07], [1.01, 5.23, 41.38], [-2.78, 6.49, 41.38], [-1.21, 4.91, 40.68], [-3.11, 6.84, 39.11], [2.24, 3.99, 38.42], [-1.55, 5.26, 38.42], [0.02, 3.68, 37.72], [-1.88, 5.6, 36.15], [-1.57, 7.82, 35.46], [-0.32, 4.02, 35.46], [1.25, 2.45, 34.76], [-0.61, 4.32, 33.17], [-0.31, 6.54, 32.46], [0.98, 2.73, 32.48], [-2.53, 6.24, 31.76], [0.71, 3.02, 30.22], [0.99, 5.26, 29.71], [-2.73, 6.51, 29.52], [-1.22, 4.93, 29.1]], "largest_force_eV_per_A": 0.011}, "notes_on_the_results": {"warnings": ["HfZrO₄'s bare levels, and so the dipole, are those of its partly filled plane, and may be far from a real surface's. So may the line-up, where the crystals hardly bond."]}, "run_times": ["structure search with the learned potential PET-MAD and D3 (160 atoms): 521 s on 16 vCPUs (Intel Xeon).", "r²SCAN+rVV10 potentials and edges of a bulk crystal in our DFT code, 2 runs (4 to 12 atoms): 8 to 9 s each on 16 vCPUs (AMD EPYC, Intel Xeon).", "HSE06 band edges of a bulk crystal in our DFT code, 2 runs (4 to 12 atoms): 8 to 15 s each on 16 vCPUs (Intel Xeon).", "r²SCAN+rVV10 relaxation of a slab in our DFT code, 5 runs (64 to 160 atoms): 44 to 553 s each on 16 vCPUs (AMD EPYC, Intel Xeon).", "r²SCAN+rVV10 single point of a slab in our DFT code, 5 runs (64 to 160 atoms): 55 to 908 s each on 16 vCPUs (Intel Xeon)."]}